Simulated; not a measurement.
{"material": "P6₃/mmc Cr₂AlC(0001) on Fm-3m ZrO₂(111)", "family": "metals on semiconductors and insulators", "design": {"substrate": "ZrO2 Fm-3m", "film": "Cr2AlC", "fit": 1}, "method": "One abrupt interface between two stoichiometric slabs in vacuum, at 0 K, with the film strained to the substrate. Indices are on the axes of each space group's standard setting. Each crystal was relaxed beforehand in r²SCAN+rVV10 in VASP. The learned potential PET-MAD ranked its faces and endings, and with D3 chose the arrangement, and but for magnetic metals and some other magnets set the film's thinning and inner displacements and each slab's far face, which DFT holds as they are. r²SCAN+rVV10 in our DFT code (PAW, 480 eV, dipole correction) relaxed up to 6 Å on each side of the interface, and the same atoms of each slab alone, for up to three pairs of endings. The values are those of the pair with the highest work of separation less the cost of its two cuts, which is the potential's less what the bare slabs gain in DFT. Band edges are those of the unstrained bulk crystals in HSE06, plus any spin–orbit shift from r²SCAN in VASP, lined up by the atoms' potentials in each slab's middle, and followed to the interface along any field there.", "check_against_measurements": {"summary": "The barriers were compared with published measurements on 249 pairs, whatever face was measured and with a pair's two barriers related by its measured gap, and were 0.45 eV off for electrons and 0.53 for holes (root mean square), with the largest misses on wide gaps. Their differences between two substrates under one metal beat predicting none, though for electrons only narrowly without the gaps of over 5 eV, but those between two metals on one substrate didn't: they were 0.44 eV off against 0.38, though 70% of those measured at 0.2 eV or more had the right sign. The works were compared with those of 62 pairs, mostly from liquid drops on ceramics or glass and then raised by 28% (the median by which the solid metals' calculated surface energies exceed their liquids' measured surface tensions), and were 0.76 J/m² too high on average, most of all on nitrides, SiC and diamond, and their differences were worse than predicting none (1.04 against 0.54 J/m²). The dipole is unchecked. Where two metals' barriers were calculated to differ by 0.65 eV or more, the measured difference was typically a third of that, so a ranking of metals is the calculation's, and may not hold in real contacts. The 25 electron barriers that were calculated at 0.6 eV or less, with 1.5 eV or more for holes, were 0.5 eV too low on average. About a fifth of the library was added after this comparison: most of its magnets, ordered alloys and semimetals, every crystal of over 24 atoms, and those with Pr, Nd or a noble gas. Eleven electron barriers with those metals, seven of them Cr's, were then 0.77 eV off, or 0.43 without Cr on BN, which was 2.2 eV too low. Three more were stopped unfinished.", "properties": {"electron barrier": {"bar": "missed, with an error in a change of substrate of 0.63 eV, against a bar of 0.40 and 1.31 for predicting no change", "least_change_taken_as_resolved": "0.65 eV"}, "hole barrier": {"bar": "missed, with an error in a change of substrate of 0.80 eV, against a bar of 0.40 and 1.71 for predicting no change", "least_change_taken_as_resolved": "0.8 eV"}}, "failed": {"a barrier's change between two metals on one substrate": "an error of 0.44 eV, against a bar of 0.40 and 0.38 for predicting no change", "work of separation": "an error in a change of 1.04 J/m², against a bar of 0.45 and 0.54 for predicting no change"}}, "known_limit": "Against measurements of liquid metals on crystals with a gap, this method's works of separation did worse than predicting no change. They are those of ideal, clean faces, and can be many times the measured ones, above all on diamond, SiC and nitrides. Our DFT code often warns that a k-mesh, which is shifted off Γ, lacks the crystal's symmetry. For 107 bulk crystals with that warning, the HSE06 gaps were within 0.1 eV of VASP's. Its effect on the slabs is untested.", "warnings": ["Cr₂AlC is taken to have no magnetic order, and so has no spin here, whether or not r²SCAN would give it a moment.", "Nothing tests how far the two crystals would react in time, or whether this interface could be grown. Other faces, endings or oxygen contents can give very different values."], "substrate": {"formula": "ZrO2", "space_group": "Fm-3m", "lattice_lengths_A": [5.081, 5.081, 5.081], "face": "(111)", "cells_in_the_ending": 1, "outer_planes_before_relaxing": "O, Zr at 0.7 Å, O at 1.5 Å, O at 2.9 Å", "on_the_relaxed_bare_face": "each element's outermost atom lies at a depth of 0.0 Å for O and 0.8 Å for Zr", "hse06_gap_eV": 5.0, "r2scan_rvv10_gap_without_spin_orbit_coupling_eV": 3.89, "spin_orbit_coupling_included": true, "bare_ionisation_energy_eV": 7.88, "bare_electron_affinity_eV": 2.88}, "film": {"formula": "Cr2AlC", "space_group": "P6_3/mmc", "lattice_lengths_A": [2.824, 2.824, 12.603], "face": "(0001)", "cells_in_the_ending": 1, "outer_planes_before_relaxing": "Cr, C at 1.1 Å, Cr at 2.1 Å", "on_the_relaxed_bare_face": "each element's outermost atom lies at a depth of 0.0 Å for Cr, 1.1 Å for C and 4.3 Å for Al", "note": "The lattice lengths are the unstrained crystal's, and the bare levels the strained film's.", "bare_work_function_eV": 4.84}, "fit": "7 cells of Cr₂AlC(0001) on 4 of ZrO₂(111), with [41-50] along [10-1], in 44.7 Å² and 140 atoms; the film is strained by −3.8% and −3.8% in the plane and +1.8% along its normal", "values": {"electron_barrier_eV": 1.22, "hole_barrier_eV": 3.78, "work_of_separation_J_per_m2": 2.2, "shortest_distance_across_A": 1.99, "interface_dipole_eV": 0.75}, "standard_errors": {}, "definitions": {"electron_barrier_eV": "The substrate's conduction edge less the Fermi level.", "hole_barrier_eV": "The Fermi level less the substrate's valence edge.", "work_of_separation_J_per_m2": "The energy to part the interface into two relaxed slabs, with the film still strained.", "shortest_distance_across_A": "The shortest distance between an atom of the substrate and one of the film.", "interface_dipole_eV": "How far joining raises the film's levels against the substrate's, from where a common vacuum level puts them."}, "search": ["the learned potential PET-MAD, with D3's dispersion, relaxed 32 placings of 2 pairs of endings, and has a work of separation of 2.20 J/m² for this one", "ZrO₂ ends, before relaxing and in one cell of its face, in O, Zr at 0.7 Å, O at 1.5 Å, O at 2.9 Å", "Cr₂AlC ends, before relaxing and in one cell of its face, in Cr, C at 1.1 Å, Cr at 2.1 Å"], "other_endings": ["in the same DFT with Cr₂AlC ending in Al, Cr at 2.1 Å, which ranks 0.98 J/m² behind: electron barrier 1.55 eV, hole barrier 3.45 eV, dipole −0.01 eV and work of separation 1.18 J/m², with a bare work function of 4.42 eV for Cr₂AlC and Al–O nearest across (its joined cell's furthest atom, of O, moved 0.55 Å)"], "bonding": "shortest distance across 1.99 Å (Cr–O, the film's atom first); contacts within 1.17 times their covalent radii and 0.7 Å of both atoms' shortest: Cr–O 17.9 per nm² at 1.99–2.17 Å, Cr–Zr 2.2 per nm² at 2.76 Å", "structure": {"cell_A": [[7.185, 0.0, 0.0], [-3.593, 6.223, 0.0], [0.0, 0.0, 46.08]], "symbols": "O Zr O O Zr O O Zr O O Zr O O Zr O O Zr O O Zr O O Zr O O Zr O O Zr O O Zr O O Zr O O Zr O O Zr O O Zr O O Zr O O Zr O O Zr O O Zr O O Zr O O Zr O O Zr O O Zr O O Zr O O Zr O O Zr O O Zr O O Zr O Al Cr C Cr Al Cr C Cr Al Cr C Cr Al Cr C Cr Al Cr C Cr Al Cr C Cr Al Cr C Cr Al Cr C Cr Al Cr C Cr Al Cr C Cr Al Cr C Cr Al Cr C Cr Al Cr C Cr Al Cr C Cr", "substrate_atoms": 84, "positions_from_the_learned_potential_A": [[0.0, 2.07, 7.14], [3.59, 6.21, 7.93], [1.8, 1.04, 8.67], [3.59, 6.22, 10.08], [1.79, 1.03, 10.82], [0.0, 2.07, 11.55], [1.8, 1.04, 13.02], [0.0, 2.07, 13.76], [-0.0, 0.0, 14.49], [0.0, 2.07, 15.96], [-0.0, 0.0, 16.69], [1.8, 1.04, 17.42], [-0.0, 0.0, 18.89], [1.8, 1.04, 19.62], [0.0, 2.07, 20.36], [1.73, 1.04, 21.87], [-0.0, 2.07, 22.53], [3.56, 6.11, 23.41], [0.02, 2.11, 24.7], [7.12, 0.01, 25.54], [1.74, 1.09, 26.43], [-1.79, 5.19, 7.14], [5.39, 3.1, 7.93], [0.0, 4.15, 8.67], [5.39, 3.11, 10.08], [-0.0, 4.15, 10.82], [-1.8, 5.18, 11.55], [-0.0, 4.15, 13.02], [-1.8, 5.19, 13.76], [5.39, 3.11, 14.49], [-1.8, 5.19, 15.96], [-1.8, 3.11, 16.69], [-0.0, 4.15, 17.42], [-1.8, 3.11, 18.89], [-0.0, 4.15, 19.62], [-1.8, 5.19, 20.36], [-0.01, 4.11, 21.88], [-1.8, 5.19, 22.52], [5.3, 3.12, 23.29], [-1.61, 5.17, 24.8], [5.35, 3.14, 25.39], [-0.22, 3.62, 26.75], [3.6, 2.07, 7.14], [-0.0, 6.21, 7.93], [5.39, 1.04, 8.67], [0.0, 6.22, 10.08], [5.38, 1.03, 10.82], [3.59, 2.07, 11.55], [5.39, 1.04, 13.02], [3.59, 2.07, 13.76], [3.59, 0.0, 14.49], [3.59, 2.07, 15.96], [3.59, 0.0, 16.69], [5.39, 1.04, 17.42], [3.59, 0.0, 18.89], [5.39, 1.04, 19.62], [3.59, 2.07, 20.36], [5.46, 1.05, 21.84], [3.58, 2.08, 22.49], [3.61, 0.04, 23.2], [3.57, 2.01, 24.81], [3.57, 0.08, 25.46], [5.48, 1.09, 26.4], [1.8, 5.19, 7.14], [1.79, 3.1, 7.93], [3.59, 4.15, 8.67], [1.8, 3.11, 10.08], [3.59, 4.15, 10.82], [1.8, 5.18, 11.55], [3.59, 4.15, 13.02], [1.8, 5.19, 13.76], [1.8, 3.11, 14.49], [1.8, 5.19, 15.96], [1.8, 3.11, 16.69], [3.59, 4.15, 17.42], [1.8, 3.11, 18.89], [3.59, 4.15, 19.62], [1.8, 5.19, 20.36], [3.6, 4.18, 21.79], [1.79, 5.18, 22.52], [1.88, 3.15, 23.3], [1.59, 5.16, 24.91], [1.83, 3.08, 25.49], [3.62, 4.18, 26.01], [-1.9, 3.93, 38.94], [3.74, 4.22, 36.77], [-2.42, 5.41, 35.67], [-1.91, 3.93, 34.55], [3.74, 4.23, 32.45], [-1.96, 3.9, 30.34], [-2.41, 5.37, 29.19], [3.69, 4.22, 27.98], [2.72, 3.04, 38.94], [1.17, 3.33, 36.77], [2.2, 4.52, 35.67], [2.71, 3.04, 34.55], [1.18, 3.34, 32.44], [2.76, 3.07, 30.33], [2.2, 4.56, 29.19], [1.1, 3.38, 28.23], [4.77, 1.26, 38.94], [3.23, 1.56, 36.77], [4.25, 2.74, 35.67], [4.77, 1.26, 34.55], [3.23, 1.56, 32.43], [4.76, 1.28, 30.29], [4.23, 2.72, 29.09], [3.06, 1.49, 28.08], [0.15, 2.15, 38.94], [-1.39, 2.44, 36.77], [-0.37, 3.63, 35.67], [0.15, 2.15, 34.55], [5.77, 2.44, 32.44], [0.14, 2.13, 30.43], [-0.39, 3.62, 29.38], [-1.33, 2.42, 28.06], [2.2, 0.37, 38.94], [0.66, 0.67, 36.77], [1.69, 1.85, 35.67], [2.2, 0.37, 34.55], [0.66, 0.66, 32.45], [2.2, 0.36, 30.37], [1.68, 1.89, 29.32], [0.76, 0.66, 28.18], [0.66, 4.82, 38.94], [-0.88, 5.11, 36.77], [3.74, 0.07, 35.67], [0.66, 4.81, 34.55], [-0.89, 5.1, 32.43], [0.68, 4.84, 30.38], [3.72, 0.07, 29.22], [-0.81, 5.02, 28.12], [3.23, 5.7, 38.94], [1.69, 6.0, 36.77], [6.31, 0.96, 35.67], [3.23, 5.7, 34.55], [1.69, 6.02, 32.43], [3.23, 5.7, 30.34], [6.34, 0.97, 29.24], [1.68, 6.13, 28.06]], "relaxed_positions_A": [[0.0, 2.07, 7.14], [3.59, 6.21, 7.93], [1.8, 1.04, 8.67], [3.59, 6.22, 10.08], [1.79, 1.03, 10.82], [0.0, 2.07, 11.55], [1.8, 1.04, 13.02], [0.0, 2.07, 13.76], [0.0, 0.0, 14.49], [0.0, 2.07, 15.96], [0.0, 0.0, 16.69], [1.8, 1.04, 17.42], [0.0, 0.0, 18.89], [1.8, 1.04, 19.62], [0.0, 2.07, 20.36], [1.7, 1.04, 21.84], [-0.0, 2.07, 22.56], [3.58, 6.08, 23.43], [0.01, 2.12, 24.69], [7.16, 0.02, 25.59], [1.74, 1.13, 26.45], [-1.79, 5.19, 7.14], [5.39, 3.1, 7.93], [0.0, 4.15, 8.67], [5.39, 3.11, 10.08], [-0.0, 4.15, 10.82], [-1.8, 5.18, 11.55], [0.0, 4.15, 13.02], [-1.8, 5.19, 13.76], [5.39, 3.11, 14.49], [-1.8, 5.19, 15.96], [-1.8, 3.11, 16.69], [0.0, 4.15, 17.42], [-1.8, 3.11, 18.89], [0.0, 4.15, 19.62], [-1.8, 5.19, 20.36], [-0.01, 4.09, 21.88], [-1.8, 5.19, 22.56], [5.27, 3.12, 23.29], [-1.55, 5.16, 24.79], [5.35, 3.15, 25.43], [-0.21, 3.63, 26.75], [3.6, 2.07, 7.14], [-0.0, 6.21, 7.93], [5.39, 1.04, 8.67], [0.0, 6.22, 10.08], [5.38, 1.03, 10.82], [3.59, 2.07, 11.55], [5.39, 1.04, 13.02], [3.59, 2.07, 13.76], [3.59, 0.0, 14.49], [3.59, 2.07, 15.96], [3.59, 0.0, 16.69], [5.39, 1.04, 17.42], [3.59, 0.0, 18.89], [5.39, 1.04, 19.62], [3.59, 2.07, 20.36], [5.48, 1.04, 21.83], [3.58, 2.07, 22.53], [3.6, 0.05, 23.13], [3.57, 1.98, 24.81], [3.59, 0.08, 25.57], [5.5, 1.03, 26.4], [1.8, 5.19, 7.14], [1.79, 3.1, 7.93], [3.59, 4.15, 8.67], [1.8, 3.11, 10.08], [3.59, 4.15, 10.82], [1.8, 5.18, 11.55], [3.59, 4.15, 13.02], [1.8, 5.19, 13.76], [1.8, 3.11, 14.49], [1.8, 5.19, 15.96], [1.8, 3.11, 16.69], [3.59, 4.15, 17.42], [1.8, 3.11, 18.89], [3.59, 4.15, 19.62], [1.8, 5.19, 20.36], [3.6, 4.19, 21.75], [1.79, 5.18, 22.58], [1.91, 3.14, 23.3], [1.54, 5.15, 24.85], [1.83, 3.09, 25.51], [3.6, 4.19, 25.94], [-1.91, 3.92, 38.96], [3.73, 4.21, 36.78], [-2.43, 5.4, 35.68], [-1.92, 3.92, 34.57], [3.72, 4.22, 32.47], [-1.98, 3.89, 30.33], [-2.42, 5.36, 29.16], [3.71, 4.2, 27.97], [2.7, 3.03, 38.96], [1.16, 3.32, 36.78], [2.19, 4.51, 35.68], [2.7, 3.03, 34.57], [1.18, 3.33, 32.47], [2.75, 3.07, 30.32], [2.21, 4.54, 29.16], [1.08, 3.37, 28.24], [4.76, 1.25, 38.96], [3.21, 1.55, 36.78], [4.24, 2.73, 35.68], [4.75, 1.25, 34.57], [3.22, 1.55, 32.45], [4.76, 1.27, 30.31], [4.23, 2.72, 29.08], [3.08, 1.49, 28.12], [0.14, 2.14, 38.96], [-1.4, 2.44, 36.78], [-0.38, 3.62, 35.68], [0.14, 2.14, 34.57], [5.76, 2.44, 32.47], [0.13, 2.13, 30.43], [-0.41, 3.6, 29.37], [-1.35, 2.38, 28.03], [2.19, 0.36, 38.96], [0.65, 0.66, 36.78], [1.67, 1.84, 35.68], [2.19, 0.36, 34.57], [0.65, 0.64, 32.47], [2.18, 0.35, 30.36], [1.67, 1.89, 29.32], [0.75, 0.68, 28.19], [0.65, 4.81, 38.96], [-0.89, 5.1, 36.78], [3.73, 0.06, 35.68], [0.65, 4.8, 34.57], [-0.89, 5.09, 32.46], [0.67, 4.82, 30.36], [3.73, 0.07, 29.23], [-0.82, 5.0, 28.15], [3.22, 5.69, 38.96], [1.68, 5.99, 36.78], [6.29, 0.95, 35.68], [3.21, 5.69, 34.57], [1.68, 6.01, 32.45], [3.23, 5.68, 30.32], [6.34, 0.96, 29.24], [1.67, 6.1, 28.1]], "largest_force_eV_per_A": 0.025}, "run_times": ["structure search with the learned potential PET-MAD and D3 (140 atoms): 252 s on 16 vCPUs (AMD EPYC).", "r²SCAN+rVV10 potentials and edges of a bulk crystal in our DFT code (3 atoms): 3 s on 16 vCPUs (AMD EPYC).", "HSE06 band edges of a bulk crystal in our DFT code (3 atoms): 7 s on 16 vCPUs (Intel Xeon).", "r²SCAN+rVV10 relaxation of a slab in our DFT code, 5 runs (56 to 140 atoms): 57 to 1,385 s each on 16 vCPUs (Intel Xeon).", "r²SCAN+rVV10 single point of a slab in our DFT code, 5 runs (56 to 140 atoms): 51 to 765 s each on 16 vCPUs (AMD EPYC, Intel Xeon)."]}